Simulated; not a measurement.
{"formula": "Ba3CdRuO6", "space_group": "R-3c", "property": "effective masses", "method": {"name": "r²SCAN without spin–orbit coupling or phonons, as the bare bands' conductivity masses, averaged over each edge's carriers at 300 K", "program": "The DFT code and BoltzTraP2 26.3.1", "known_error": "We have no test on magnets or on bands as narrow as its holes', whose masses depend strongly on the functional, and whose real carriers often hop as small polarons."}, "notes": ["A carrier's mass is the harmonic mean over directions.", "The distance to the next band is the least at one k-point, among the states within 0.1 eV of the edge.", "The masses are averaged over magnetic domains.", "A density-of-states mass is that of one band with both spins which would hold as many carriers.", "The moments are held in their order, which a real crystal may have lost at 300 K. Another order, even of nearly the same energy, can halve or double a heavy mass.", "Coordinates of k are in the reciprocal axes of the conventional cell.", "The remaining notes are on the crystal's structure and ground state.", "r²SCAN can choose the wrong magnetic order, or give one to a crystal that really has none."], "caution": "Some of these results are doubtful; see the notes after them.", "structure": {"cell": {"a": 10.176, "c": 11.871}, "sites": [["Ba", "18e", 0.3604, 0, 0.25], ["Cd", "6a", 0, 0, 0.25], ["Ru", "6b", 0, 0, 0], ["O", "36f", 0.0168, 0.1663, 0.3958]], "relaxed_in": "r²SCAN", "starting_structure": "a guess, made by putting other elements into another crystal's structure, and relaxing or resizing it with learned potentials"}, "values": {"electron_mass_mₑ": 2.0, "electron_masses_by_direction_mₑ": {"in the ab plane": 3.4, "along c": 1.1}, "electron_density_of_states_mass_mₑ": 2.0, "effective_density_of_conduction_states_at_300_K_per_cm3": 6.9e+19, "conduction_bottom_at": "Γ", "distance_to_the_next_conduction_band_of_its_spin_eV": 0.22, "distance_to_the_conduction_bottom_of_the_other_spin_eV": 1.49, "hole_mass_mₑ": 6.0, "hole_masses_by_direction_mₑ": {"in the ab plane": 14, "along c": 2.7}, "hole_density_of_states_mass_mₑ": 5.5, "effective_density_of_valence_states_at_300_K_per_cm3": 3.2e+20, "valence_top_at": "near k = (0.23, 0.77, 0.18)", "distance_to_the_next_valence_band_of_its_spin_eV": 0.0, "distance_to_the_valence_top_of_the_other_spin_eV": 0.56}, "ground_state": {"method": "r²SCAN", "program": "dft", "energy_above_hull_meV_per_atom": 0, "magnetic_order": "ferromagnetic", "kind_of_order_is_decided_in_this_method": false}, "notes_on_the_results": {"notes": ["The gap of these bands, 0.34 eV, is well under HSE06's, 1.77, but HSE06 can overstate the gaps of such compounds, so either may be the nearer.", "The real crystal may be a metal, without these band edges.", "The interpolation failed our checks on a uniform k-mesh of 144 points, so these masses are from one of 384, with any finer points near the band edges.", "The remaining notes are on the crystal's structure and ground state.", "The magnetic order is undecided, since the lowest states are too close to rank with confidence.", "A distortion to a lower symmetry strains the crystal by up to 1.4% and shifts atoms by up to 0.07 Å, which is averaged out in the structure that is given.", "Without a U, the gap in r²SCAN of a compound with moments on an open d shell can be several times too narrow.", "The ground state leaves out spin–orbit coupling, which is strong on Ru, and can change or remove the moments, and with them the order and any gap."]}, "run_times": {"this_property": ["r²SCAN single point with band energies, 17 runs (22 atoms, 120 k-points, spin-polarised): from 18 s (bands at 1 k-point) to 4.0 min (bands at 286 k-points) on 16 vCPUs, summing to 31 min.", "BoltzTraP2, band interpolation and Boltzmann transport (22 atoms, 6 bands, 794 irreducible k-points): 31 s on 4 vCPUs (AMD EPYC).", "BoltzTraP2, band interpolation and Boltzmann transport (22 atoms, 6 bands, 2,356 irreducible k-points): 1.8 min on 32 vCPUs (Intel Xeon).", "Together these used 9.2 vCPU-hours."]}}